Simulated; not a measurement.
{"series": "Diffusion of Cl in place of Ru, with one Ru vacancy, along interfaces of RuAl (CsCl type)", "what_changes": "the liner or cap", "about": "These values are gathered from the members' own records, and the series may have further members that aren't given here. A pair of members is compared in the methods that have both. The methods disagree on it if two put it in opposite orders, each by more than any stated margin, and it's otherwise too close to tell if one is within that margin. Signs are counted likewise. A percentage is null where the mean size is within the margin. Agreement between methods doesn't show that they're right.", "quantities": [{"quantity": "migration barrier in the easiest direction, in eV", "methods_and_checks": ["r²SCAN forms and saddles in the DFT code, from a learned potential's search, with the other methods as single points on those structures, scaled to their own lattices. They're at 0 K, with one defect in a small periodic cell. Each migration barrier counts from the lowest state in its own cell, so an interface that binds the mover can have a higher one than the crystal and still carry more. A migration barrier leaves out the cost of forming the defect. Antisites weren't sought beside a guest, while one of the host's own defects stands for any small group that was found with that atom less or more. Guests weren't tried inside the liner or cap. This sort missed its lab check, of activation energies along wires' interfaces. Differences between liners or caps were off by 0.39 eV, or 128% of their measured size. Real liners and caps are often amorphous, and ours are crystals."], "members": [{"member": "coincidence interface of RuAl(110) with N-terminated TiN(111)", "note": "At the interface a lone Ru vacancy's lowest route passes through antisites in r²SCAN. Those weren't sought systematically beside the guest, so the guest's barrier may be too high, and its values don't compare with that vacancy's.", "r²SCAN": 4.3, "PBEsol": 4.2, "RPBE": 3.96}, {"member": "coincidence interface of RuAl(110) with O-terminated α-quartz SiO2(0001)", "note": "For Cl in place of Ru, with one Ru vacancy, at the interface: in this narrow cell it can travel through its periodic image, by a closed row of displaced atoms or by leaving a part of itself behind, which is no lone defect's route. Such forms, and the hops whose proposed paths do so, were set aside. For Cl in place of Ru, with one Ru vacancy, at the interface: the host can rebuild around it into a structure that is 0.30 eV lower in r²SCAN, at the relaxations' settings. That was set aside, so its forms here are only metastable, and a route through rebuilt ones might have a lower top. For Cl in place of Ru, with one Ru vacancy, at the interface: in r²SCAN, the cell without the defect is magnetic, which may be an artefact. For Cl in place of Ru, with one Ru vacancy, at the interface: the final single point at its lowest form is magnetic, which lowers it by 0.09 eV in r²SCAN, and it wasn't relaxed in that state. For Cl in place of Ru, with one Ru vacancy, at the interface: the final single point at its highest point along [1-10] is magnetic, which lowers it by 0.08 eV in r²SCAN, and it wasn't relaxed in that state. The migration barrier in the easiest direction may be too high, as a route that might be lower wasn't finished. The clean interface already has Ru on sites of the crystal's Al (2.4 to 2.6 Å from the plane). Sites here are named by their atoms in the clean cell. So a guest or vacancy in such an atom's place is really on the other sublattice, and its binding includes that antisite's removal, while the other element in its place restores the crystal's order.", "r²SCAN": 3.68, "PBEsol": 3.86, "RPBE": 3.61}, {"member": "coincidence interface of RuAl(110) with Si-terminated 3C-SiC(111)", "note": "For Cl in place of Ru, with one Ru vacancy, at the interface: its route along [001] passes a form with an atom on another element's site, and such routes weren't sought systematically.", "r²SCAN": 4.62, "PBEsol": 4.52, "RPBE": 4.19}, {"member": "coincidence interface of RuAl(110) with Ta-terminated WC-type TaN(0001)", "r²SCAN": 3.93, "PBEsol": 3.91, "RPBE": 3.6}, {"member": "coincidence interface of RuAl(110) with Ti(0001)", "note": "For Cl in place of Ru, with one Ru vacancy, at the interface: the host can rebuild around it into a structure that is 0.33 eV lower in r²SCAN, at the relaxations' settings. That was set aside, so its forms here are only metastable, and a route through rebuilt ones might have a lower top.", "r²SCAN": 3.53, "PBEsol": 3.37, "RPBE": 3.19}, {"member": "coincidence interface of RuAl(110) with Ti-terminated TiN(111)", "note": "For Cl in place of Ru, with one Ru vacancy, at the interface: its route along [001] passes a form with an atom on another element's site, and such routes weren't sought systematically.", "r²SCAN": 4.14, "PBEsol": 3.93, "RPBE": 3.77}], "agreement": {"margin": 0.05, "all methods": {"on_each_member's_sign": {"agree": 6, "disagree": 0}, "on_each_pair's_order": {"agree": 13, "disagree": 0, "too_close_to_tell": 2}}, "PBEsol against r²SCAN": {"on_each_member's_sign": {"agree": 6, "disagree": 0}, "on_each_pair's_order": {"agree": 13, "disagree": 0, "too_close_to_tell": 2}, "mean_difference": -0.0683, "mean_absolute_difference_as_percent_of_the_mean_size": 3.2, "mean_absolute_difference_in_changes_between_members_as_percent_of_their_mean_size": 31.5}, "RPBE against r²SCAN": {"on_each_member's_sign": {"agree": 6, "disagree": 0}, "on_each_pair's_order": {"agree": 14, "disagree": 0, "too_close_to_tell": 1}, "mean_difference": -0.313, "mean_absolute_difference_as_percent_of_the_mean_size": 7.8, "mean_absolute_difference_in_changes_between_members_as_percent_of_their_mean_size": 25.5}}}, {"quantity": "segregation energy of the lowest state, in eV (negative where it's bound)", "methods_and_checks": ["r²SCAN forms and saddles in the DFT code, from a learned potential's search, with the other methods as single points on those structures, scaled to their own lattices. They're at 0 K, with one defect in a small periodic cell. Each migration barrier counts from the lowest state in its own cell, so an interface that binds the mover can have a higher one than the crystal and still carry more. A migration barrier leaves out the cost of forming the defect. Antisites weren't sought beside a guest, while one of the host's own defects stands for any small group that was found with that atom less or more. Guests weren't tried inside the liner or cap. This sort missed its lab check, of activation energies along wires' interfaces. Differences between liners or caps were off by 0.39 eV, or 128% of their measured size. Real liners and caps are often amorphous, and ours are crystals. The perfect crystal's energy, from which a segregation energy counts, is corrected to a cell of 432 sites, by r²SCAN's change there, in every method. "], "members": [{"member": "coincidence interface of RuAl(110) with N-terminated TiN(111)", "note": "At the interface a lone Ru vacancy's lowest route passes through antisites in r²SCAN. Those weren't sought systematically beside the guest, so the guest's barrier may be too high, and its values don't compare with that vacancy's.", "r²SCAN": -3.53, "PBEsol": -3.3, "RPBE": -3.19}, {"member": "coincidence interface of RuAl(110) with O-terminated α-quartz SiO2(0001)", "note": "For Cl in place of Ru, with one Ru vacancy, at the interface: in this narrow cell it can travel through its periodic image, by a closed row of displaced atoms or by leaving a part of itself behind, which is no lone defect's route. Such forms, and the hops whose proposed paths do so, were set aside. For Cl in place of Ru, with one Ru vacancy, at the interface: the host can rebuild around it into a structure that is 0.30 eV lower in r²SCAN, at the relaxations' settings. That was set aside, so its forms here are only metastable, and a route through rebuilt ones might have a lower top. For Cl in place of Ru, with one Ru vacancy, at the interface: in r²SCAN, the cell without the defect is magnetic, which may be an artefact. For Cl in place of Ru, with one Ru vacancy, at the interface: the final single point at its lowest form is magnetic, which lowers it by 0.09 eV in r²SCAN, and it wasn't relaxed in that state. For Cl in place of Ru, with one Ru vacancy, at the interface: the final single point at its highest point along [1-10] is magnetic, which lowers it by 0.08 eV in r²SCAN, and it wasn't relaxed in that state. The migration barrier in the easiest direction may be too high, as a route that might be lower wasn't finished. The clean interface already has Ru on sites of the crystal's Al (2.4 to 2.6 Å from the plane). Sites here are named by their atoms in the clean cell. So a guest or vacancy in such an atom's place is really on the other sublattice, and its binding includes that antisite's removal, while the other element in its place restores the crystal's order.", "r²SCAN": -7.4, "PBEsol": -6.95, "RPBE": -6.98}, {"member": "coincidence interface of RuAl(110) with Si-terminated 3C-SiC(111)", "note": "For Cl in place of Ru, with one Ru vacancy, at the interface: its route along [001] passes a form with an atom on another element's site, and such routes weren't sought systematically.", "r²SCAN": -2.92, "PBEsol": -2.71, "RPBE": -2.72}, {"member": "coincidence interface of RuAl(110) with Ta-terminated WC-type TaN(0001)", "r²SCAN": -1.18, "PBEsol": -1.3, "RPBE": -1.07}, {"member": "coincidence interface of RuAl(110) with Ti(0001)", "note": "For Cl in place of Ru, with one Ru vacancy, at the interface: the host can rebuild around it into a structure that is 0.33 eV lower in r²SCAN, at the relaxations' settings. That was set aside, so its forms here are only metastable, and a route through rebuilt ones might have a lower top.", "r²SCAN": -1.65, "PBEsol": -1.69, "RPBE": -1.45}, {"member": "coincidence interface of RuAl(110) with Ti-terminated TiN(111)", "note": "For Cl in place of Ru, with one Ru vacancy, at the interface: its route along [001] passes a form with an atom on another element's site, and such routes weren't sought systematically.", "r²SCAN": -2.1, "PBEsol": -2.25, "RPBE": -2.03}], "agreement": {"margin": 0.05, "all methods": {"on_each_member's_sign": {"agree": 6, "disagree": 0}, "on_each_pair's_order": {"agree": 15, "disagree": 0}}, "PBEsol against r²SCAN": {"on_each_member's_sign": {"agree": 6, "disagree": 0}, "on_each_pair's_order": {"agree": 15, "disagree": 0}, "mean_difference": 0.0967, "mean_absolute_difference_as_percent_of_the_mean_size": 6.4, "mean_absolute_difference_in_changes_between_members_as_percent_of_their_mean_size": 11.4}, "RPBE against r²SCAN": {"on_each_member's_sign": {"agree": 6, "disagree": 0}, "on_each_pair's_order": {"agree": 15, "disagree": 0}, "mean_difference": 0.223, "mean_absolute_difference_as_percent_of_the_mean_size": 7.1, "mean_absolute_difference_in_changes_between_members_as_percent_of_their_mean_size": 6.5}}}, {"quantity": "migration barrier in the easiest direction less the perfect crystal's, in eV", "methods_and_checks": ["r²SCAN forms and saddles in the DFT code, from a learned potential's search, with the other methods as single points on those structures, scaled to their own lattices. They're at 0 K, with one defect in a small periodic cell. Each migration barrier counts from the lowest state in its own cell, so an interface that binds the mover can have a higher one than the crystal and still carry more. A migration barrier leaves out the cost of forming the defect. Antisites weren't sought beside a guest, while one of the host's own defects stands for any small group that was found with that atom less or more. Guests weren't tried inside the liner or cap. This sort missed its lab check, of activation energies along wires' interfaces. Differences between liners or caps were off by 0.39 eV, or 128% of their measured size. Real liners and caps are often amorphous, and ours are crystals."], "members": [{"member": "coincidence interface of RuAl(110) with N-terminated TiN(111)", "note": "At the interface a lone Ru vacancy's lowest route passes through antisites in r²SCAN. Those weren't sought systematically beside the guest, so the guest's barrier may be too high, and its values don't compare with that vacancy's.", "r²SCAN": 2.02, "PBEsol": 1.84, "RPBE": 1.81}, {"member": "coincidence interface of RuAl(110) with O-terminated α-quartz SiO2(0001)", "note": "For Cl in place of Ru, with one Ru vacancy, at the interface: in this narrow cell it can travel through its periodic image, by a closed row of displaced atoms or by leaving a part of itself behind, which is no lone defect's route. Such forms, and the hops whose proposed paths do so, were set aside. For Cl in place of Ru, with one Ru vacancy, at the interface: the host can rebuild around it into a structure that is 0.30 eV lower in r²SCAN, at the relaxations' settings. That was set aside, so its forms here are only metastable, and a route through rebuilt ones might have a lower top. For Cl in place of Ru, with one Ru vacancy, at the interface: in r²SCAN, the cell without the defect is magnetic, which may be an artefact. For Cl in place of Ru, with one Ru vacancy, at the interface: the final single point at its lowest form is magnetic, which lowers it by 0.09 eV in r²SCAN, and it wasn't relaxed in that state. For Cl in place of Ru, with one Ru vacancy, at the interface: the final single point at its highest point along [1-10] is magnetic, which lowers it by 0.08 eV in r²SCAN, and it wasn't relaxed in that state. The migration barrier in the easiest direction may be too high, as a route that might be lower wasn't finished. The clean interface already has Ru on sites of the crystal's Al (2.4 to 2.6 Å from the plane). Sites here are named by their atoms in the clean cell. So a guest or vacancy in such an atom's place is really on the other sublattice, and its binding includes that antisite's removal, while the other element in its place restores the crystal's order."}, {"member": "coincidence interface of RuAl(110) with Si-terminated 3C-SiC(111)", "note": "For Cl in place of Ru, with one Ru vacancy, at the interface: its route along [001] passes a form with an atom on another element's site, and such routes weren't sought systematically.", "r²SCAN": 2.34, "PBEsol": 2.16, "RPBE": 2.04}, {"member": "coincidence interface of RuAl(110) with Ta-terminated WC-type TaN(0001)", "r²SCAN": 1.64, "PBEsol": 1.55, "RPBE": 1.45}, {"member": "coincidence interface of RuAl(110) with Ti(0001)", "note": "For Cl in place of Ru, with one Ru vacancy, at the interface: the host can rebuild around it into a structure that is 0.33 eV lower in r²SCAN, at the relaxations' settings. That was set aside, so its forms here are only metastable, and a route through rebuilt ones might have a lower top.", "r²SCAN": 1.24, "PBEsol": 1.01, "RPBE": 1.04}, {"member": "coincidence interface of RuAl(110) with Ti-terminated TiN(111)", "note": "For Cl in place of Ru, with one Ru vacancy, at the interface: its route along [001] passes a form with an atom on another element's site, and such routes weren't sought systematically.", "r²SCAN": 1.85, "PBEsol": 1.57, "RPBE": 1.62}]}, {"quantity": "activation energy of that mover's dilute flux in the easiest direction less the perfect crystal's, in eV (with the segregation energy counted)", "methods_and_checks": ["r²SCAN forms and saddles in the DFT code, from a learned potential's search, with the other methods as single points on those structures, scaled to their own lattices. They're at 0 K, with one defect in a small periodic cell. Each migration barrier counts from the lowest state in its own cell, so an interface that binds the mover can have a higher one than the crystal and still carry more. A migration barrier leaves out the cost of forming the defect. Antisites weren't sought beside a guest, while one of the host's own defects stands for any small group that was found with that atom less or more. Guests weren't tried inside the liner or cap. This sort missed its lab check, of activation energies along wires' interfaces. Differences between liners or caps were off by 0.39 eV, or 128% of their measured size. Real liners and caps are often amorphous, and ours are crystals. The perfect crystal's energy, from which a segregation energy counts, is corrected to a cell of 432 sites, by r²SCAN's change there, in every method. "], "members": [{"member": "coincidence interface of RuAl(110) with N-terminated TiN(111)", "note": "At the interface a lone Ru vacancy's lowest route passes through antisites in r²SCAN. Those weren't sought systematically beside the guest, so the guest's barrier may be too high, and its values don't compare with that vacancy's.", "r²SCAN": -1.52, "RPBE": -1.38}, {"member": "coincidence interface of RuAl(110) with O-terminated α-quartz SiO2(0001)", "note": "For Cl in place of Ru, with one Ru vacancy, at the interface: in this narrow cell it can travel through its periodic image, by a closed row of displaced atoms or by leaving a part of itself behind, which is no lone defect's route. Such forms, and the hops whose proposed paths do so, were set aside. For Cl in place of Ru, with one Ru vacancy, at the interface: the host can rebuild around it into a structure that is 0.30 eV lower in r²SCAN, at the relaxations' settings. That was set aside, so its forms here are only metastable, and a route through rebuilt ones might have a lower top. For Cl in place of Ru, with one Ru vacancy, at the interface: in r²SCAN, the cell without the defect is magnetic, which may be an artefact. For Cl in place of Ru, with one Ru vacancy, at the interface: the final single point at its lowest form is magnetic, which lowers it by 0.09 eV in r²SCAN, and it wasn't relaxed in that state. For Cl in place of Ru, with one Ru vacancy, at the interface: the final single point at its highest point along [1-10] is magnetic, which lowers it by 0.08 eV in r²SCAN, and it wasn't relaxed in that state. The migration barrier in the easiest direction may be too high, as a route that might be lower wasn't finished. The clean interface already has Ru on sites of the crystal's Al (2.4 to 2.6 Å from the plane). Sites here are named by their atoms in the clean cell. So a guest or vacancy in such an atom's place is really on the other sublattice, and its binding includes that antisite's removal, while the other element in its place restores the crystal's order.", "r²SCAN": -6.01, "PBEsol": -5.45, "RPBE": -5.52}, {"member": "coincidence interface of RuAl(110) with Si-terminated 3C-SiC(111)", "note": "For Cl in place of Ru, with one Ru vacancy, at the interface: its route along [001] passes a form with an atom on another element's site, and such routes weren't sought systematically.", "r²SCAN": -0.58, "PBEsol": -0.55, "RPBE": -0.68}, {"member": "coincidence interface of RuAl(110) with Ta-terminated WC-type TaN(0001)", "r²SCAN": 0.45, "PBEsol": 0.25, "RPBE": 0.38}, {"member": "coincidence interface of RuAl(110) with Ti(0001)", "note": "For Cl in place of Ru, with one Ru vacancy, at the interface: the host can rebuild around it into a structure that is 0.33 eV lower in r²SCAN, at the relaxations' settings. That was set aside, so its forms here are only metastable, and a route through rebuilt ones might have a lower top.", "r²SCAN": -0.4, "PBEsol": -0.68, "RPBE": -0.41}, {"member": "coincidence interface of RuAl(110) with Ti-terminated TiN(111)", "note": "For Cl in place of Ru, with one Ru vacancy, at the interface: its route along [001] passes a form with an atom on another element's site, and such routes weren't sought systematically.", "r²SCAN": -0.25, "PBEsol": -0.68, "RPBE": -0.41}]}]}